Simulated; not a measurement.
{"interface": "coincidence interface of Mo(110) with TiN(001)", "series": ["Clean interfaces of Mo(110) with liners and caps", "Clean interfaces of conductors with TiN(001)"], "method": "Plane-wave PAW r²SCAN in our DFT code, at 0 K, with a smooth cutoff centred on 510 eV. The cell is a superlattice of 150 atoms and 84 Å², with no vacuum. The wire, Mo, has its own lattice, and its partner is strained to fit. The atoms and the period were relaxed with 3×3 k-points in the plane and 0.25 eV of Gaussian smearing. The works are from single points with 5×4 k-points and 0.2 eV, extrapolated to no smearing, each with a search for lower electronic states, magnetic ones included. The superlattice's k-points are staggered along z on purpose, for which our DFT code can warn of an asymmetric mesh. A parted cell has 13 Å of vacuum and a dipole correction, and was shaken and relaxed, with the atoms at the superlattice's second interface held. No reconstruction of a bare face was searched for. r²SCAN+rVV10, PBEsol and RPBE are single points on those structures, scaled to their own volumes of Mo.", "search": "The learned potentials PET-MAD-XS and PET-MAD proposed forms of a slab, in two independent searches. They made 66 relaxations and 96 short anneals, over translations of one crystal and over the number of Mo atoms at the interface. DFT's low forms then had 4 anneals of 20 ps on another learned potential. The orientation and the partner's termination were chosen, and not searched. The interface was kept sharp, so mixing and reaction weren't tried. r²SCAN relaxed 6 of the forms. The lowest (on the finer mesh, where several were close), or a more symmetric one within 0.03 eV of it, was closed into the superlattice, whose second interface is as cut. That was relaxed again when shaken, and with the potential's likeliest vacancies and extra Mo atoms. Nothing there was over 0.05 eV lower.", "known_errors": "On the same structures of nine interfaces with small repeats and no magnetic metal, two of them with compound wires, VASP's r²SCAN (with rVV10 for one), on other k-points, gave works of separation within 0.05 J/m², and within 1.4%, of our DFT code's. In 12 interfaces with elemental wires that were drawn at random, and in five on SiO2, further anneals of twice the length, from another seed, found no form over 0.05 eV lower. No conductor's thickness was tested. A real liner is often amorphous, off its formula, oxidised or mixed with the wire, and a small cell has no widely spaced misfit dislocations.", "lab_check": "This sort missed its lab check, of works of adhesion. Differences between pairs were off by 1.35 J/m², or 143% of their measured size. Ours was the weakest of the one to three interfaces that we calculated for a pair. Those are at 0 K, and their bare faces can be far more reactive than real ones, while most measurements were made hot.", "doubts": ["The partner is strained by up to 4.1%, which a thick film wouldn't be."], "works": {"about": "The work of adhesion parts the two materials, and leaves a perfect face of Mo, for which any atoms come from or go to its bulk. Where the interface had moved the partner's atoms far, its face was also relaxed as cut, and the lower one counts. The work of separation leaves each face with the atoms that it had at the interface, in the nearest minimum, which needn't be their lowest. The last work parts the wire itself, and leaves its 10 nearest atoms in the cell on the partner, in the nearest minimum.", "work_of_adhesion_J_m2": {"r²SCAN": 2.2, "r²SCAN+rVV10": 2.82, "PBEsol": 2.42, "RPBE": 1.59}, "work_of_parting_within_the_wire_J_m2": {"r²SCAN": 5.0, "r²SCAN+rVV10": 5.65, "PBEsol": 5.21, "RPBE": 4.33}, "weaker_cut_by_the_works_of_separation_and_of_parting": {"between the materials": ["r²SCAN", "r²SCAN+rVV10", "PBEsol", "RPBE"]}}, "r²SCAN": {"surface_cells_of_wire_and_partner": [12, 10], "angle_between_their_shortest_lattice_vectors_deg": 26.2, "wire_strain_percent": 0, "partner_principal_strains_percent": [-1.9, -4.1], "wire_thickness_A": 13.4, "partner_thickness_A": 8.8, "wire_atoms_in_a_full_layer": 12, "wire_atoms_added_at_the_interface": -2, "wires_outer_layers": [{"atoms": 10, "spacing_from_the_partners_first_layer_A": 2.15}], "pairs_across_the_interface": {"Mo-N": {"shortest_A": 2.19, "within_2.7_A": {"pairs_per_nm2": 11.9, "mean_A": 2.21}}, "Mo-Ti": {"shortest_A": 2.7, "within_3.77_A": {"pairs_per_nm2": 47.5, "mean_A": 2.96}}}, "layers": {"the wire's first layer": {"Mo": {"atoms": 10, "bader_charge_e": 0.05, "range_of_heights_A": 0.13}}, "the partner's first layer": {"N": {"atoms": 10, "bader_charge_e": -1.77, "range_of_heights_A": 0.1}, "Ti": {"atoms": 10, "bader_charge_e": 1.68, "range_of_heights_A": 0.16}}, "the wire's middle": {"Mo": {"atoms": 24, "bader_charge_e": 0.01}}, "the partner's middle": {"N": {"atoms": 20, "bader_charge_e": -1.8}, "Ti": {"atoms": 20, "bader_charge_e": 1.83}}}, "work_functions_of_the_bare_faces_eV": {"wire": 4.59, "partner, as strained": 2.74}, "with_more_or_fewer_of_the_wires_atoms": {"about": "These are on the relaxations' mesh, with atoms taken from or given to bulk Mo. The search's slabs have only about 8 Å of the wire, with a free face, and could slide and rebuild. The defects began in the wire's first two layers, and were relaxed with the period and the second interface held, so the two can differ.", "lowest_formation_energy_found_in_the_superlattice_eV": {"vacancy": 1.67, "extra atom": 1.37}, "lowest_slab_found_by_atoms_added_eV": {"-3": 1.98, "-2": 0.0, "-1": 1.52, "0": 2.61}}}, "structure": {"about": "The superlattice's repeat, relaxed in r²SCAN, in Å. The interface is at z = 11.10, with the wire below it, and x is the wire's [-111].", "cell": [[8.186, 0.0, 0.0], [1.819, 10.29, 0.0], [0.0, 0.0, 22.202]], "atoms": ["Mo 4.090 0.006 1.068", "Mo 4.999 5.151 1.097", "Mo 5.881 2.582 1.101", "Mo 4.118 7.721 1.101", "Mo 3.177 2.604 1.116", "Mo 6.821 7.699 1.116", "Mo 7.697 5.159 1.153", "Mo 2.302 5.144 1.153", "Mo 8.629 10.257 1.163", "Mo 1.370 0.046 1.163", "Mo 0.457 2.553 1.177", "Mo 9.541 7.750 1.177", "Mo 7.711 9.014 3.358", "Mo 2.288 1.289 3.358", "Mo 4.097 3.865 3.359", "Mo 5.901 6.438 3.359", "Mo 5.004 9.008 3.362", "Mo 4.994 1.295 3.362", "Mo 6.809 3.865 3.363", "Mo 3.190 6.438 3.363", "Mo 1.361 3.862 3.370", "Mo 8.637 6.441 3.370", "Mo 2.283 9.010 3.376", "Mo 7.716 1.293 3.376", "Mo 9.536 7.728 5.578", "Mo 0.462 2.575 5.578", "Mo 4.090 0.006 5.578", "Mo 7.722 5.149 5.581", "Mo 2.276 5.154 5.581", "Mo 5.903 2.580 5.582", "Mo 4.095 7.723 5.582", "Mo 6.812 0.004 5.594", "Mo 1.367 0.009 5.594", "Mo 4.999 5.151 5.602", "Mo 6.812 7.718 5.604", "Mo 3.186 2.585 5.604", "Mo 3.108 6.425 7.777", "Mo 6.890 3.877 7.777", "Mo 7.705 9.011 7.796", "Mo 2.293 1.292 7.796", "Mo 2.266 9.033 7.804", "Mo 7.732 1.270 7.804", "Mo 8.654 6.473 7.808", "Mo 1.345 3.830 7.808", "Mo 5.904 6.411 7.830", "Mo 4.095 3.892 7.830", "Mo 5.032 1.340 7.851", "Mo 4.966 8.963 7.851", "Mo 6.399 0.152 9.960", "Mo 3.599 10.151 9.960", "Mo 1.636 7.861 9.993", "Mo 8.362 2.442 9.993", "Mo 6.269 8.266 10.027", "Mo 3.729 2.037 10.027", "Mo 5.728 4.028 10.074", "Mo 4.271 6.275 10.074", "Mo 7.794 5.786 10.087", "Mo 2.204 4.517 10.087", "Ti 4.090 0.006 12.042", "Ti 8.182 0.006 12.087", "Ti 6.089 2.058 12.115", "Ti 8.002 8.220 12.115", "Ti 1.996 2.082 12.115", "Ti 3.910 8.245 12.115", "N 2.029 0.003 12.165", "N 6.150 0.010 12.165", "N 8.147 2.075 12.185", "N 1.851 8.228 12.185", "Ti 8.099 4.114 12.186", "Ti 1.900 6.189 12.186", "N 4.027 2.051 12.199", "N 5.971 8.252 12.199", "Ti 6.005 6.169 12.199", "Ti 3.993 4.134 12.199", "N 6.036 4.098 12.248", "N 3.962 6.205 12.248", "N 1.960 4.141 12.262", "N 8.039 6.162 12.262", "N 4.090 0.006 14.238", "Ti 2.037 0.000 14.269", "Ti 6.142 0.013 14.269", "N 8.182 0.006 14.276", "N 3.906 8.243 14.277", "N 6.092 2.060 14.277", "Ti 4.039 2.049 14.290", "Ti 5.959 8.254 14.290", "Ti 8.143 2.064 14.291", "Ti 1.856 8.239 14.291", "N 1.996 2.064 14.308", "N 8.002 8.239 14.308", "Ti 6.037 4.108 14.338", "Ti 3.961 6.195 14.338", "N 1.908 6.181 14.348", "N 8.091 4.122 14.348", "N 3.998 4.122 14.350", "N 6.000 6.181 14.350", "Ti 1.961 4.127 14.352", "Ti 8.038 6.176 14.352", "Ti 4.090 0.006 16.439", "N 6.139 0.006 16.441", "N 2.041 0.007 16.441", "N 4.043 2.061 16.447", "N 5.955 8.242 16.447", "Ti 3.895 8.249 16.456", "Ti 6.103 2.054 16.456", "Ti 8.182 0.006 16.480", "N 8.140 2.059 16.481", "N 1.858 8.244 16.481", "N 6.048 4.123 16.493", "N 3.950 6.180 16.493", "Ti 1.985 2.054 16.507", "Ti 1.897 6.192 16.507", "Ti 8.101 4.111 16.507", "Ti 8.013 8.249 16.507", "N 1.950 4.119 16.526", "N 8.048 6.184 16.526", "Ti 3.991 4.116 16.529", "Ti 6.007 6.187 16.529", "N 4.090 0.006 18.455", "N 6.087 2.063 18.514", "N 3.911 8.240 18.514", "Ti 4.034 2.012 18.583", "Ti 5.964 8.291 18.583", "Ti 6.021 4.099 18.626", "Ti 3.978 6.204 18.626", "Ti 6.169 0.065 18.627", "Ti 3.829 10.238 18.627", "N 8.182 0.006 18.633", "N 7.979 8.291 18.674", "N 2.019 2.012 18.674", "Ti 1.993 4.153 18.685", "Ti 8.005 6.150 18.685", "N 5.989 6.210 18.707", "N 4.009 4.093 18.707", "N 8.087 4.115 18.713", "N 1.911 6.188 18.713", "Ti 8.172 2.114 18.725", "Ti 1.826 8.189 18.725", "Mo 4.085 3.926 20.912", "Mo 5.914 6.377 20.912", "Mo 2.296 1.406 21.020", "Mo 7.702 8.897 21.020", "Mo 5.025 1.287 21.184", "Mo 4.973 9.016 21.184", "Mo 3.109 6.447 21.203", "Mo 6.890 3.856 21.203", "Mo 7.676 1.219 21.227", "Mo 2.322 9.084 21.227", "Mo 1.296 3.853 21.275", "Mo 8.702 6.450 21.275"]}, "run_times": ["search for the interface's forms with the learned potentials PET-MAD-XS and PET-MAD, 2 runs (128 atoms): 696 to 867 s each on 16 vCPUs (AMD EPYC).", "r²SCAN relaxation of a bulk crystal, in our DFT code, 2 runs (2 to 8 atoms): 7 to 11 s each on 8 vCPUs (AMD EPYC).", "r²SCAN relaxation, in our DFT code, 6 runs (125 to 128 atoms): 134 to 374 s each on 16 vCPUs (AMD EPYC).", "anneals by molecular dynamics, and relaxations with a learned potential, and not DFT (126 atoms): 366 s on one shared H100.", "r²SCAN single point, in our DFT code, 6 runs (126 to 152 atoms): 12 to 108 s each on one H200.", "search for the second interface's translation with the learned potential PET-MAD (150 atoms): 49 s on 8 vCPUs (AMD EPYC).", "r²SCAN relaxation, in our DFT code, 11 runs (149 to 152 atoms): 13 to 27 s each on one H200.", "search for vacancies and extra atoms with the learned potential PET-MAD (150 atoms): 110 s on 16 vCPUs (Intel Xeon).", "r²SCAN+rVV10 relaxation of a bulk crystal, in our DFT code (2 atoms): 8 s on 8 vCPUs (AMD EPYC).", "r²SCAN+rVV10 single point, in our DFT code, 4 runs (150 to 152 atoms): 56 to 107 s each on one H200.", "PBEsol relaxation of a bulk crystal, in our DFT code (2 atoms): 7 s on 8 vCPUs (AMD EPYC).", "PBEsol single point, in our DFT code, 4 runs (150 to 152 atoms): 30 to 55 s each on one H200.", "RPBE relaxation of a bulk crystal, in our DFT code (2 atoms): 9 s on 8 vCPUs (AMD EPYC).", "RPBE single point, in our DFT code, 4 runs (150 to 152 atoms): 37 to 69 s each on one H200."]}